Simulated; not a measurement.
{"reaction": "Mo(CH3)Cl3 + Al(CH3)3 → Mo(CH3)2Cl2 + Al(CH3)2Cl", "what": "Exchange of ligands in the gas: Cl on Mo changes places with CH3 on the Al of Al(CH3)3.", "about": "One reaction of two uncharged molecules in the gas. The first is a precursor for atomic layer or chemical vapour deposition, a fragment of one or the product of its earlier exchanges, and the other a co-reactant, etchant, by-product or radical that it may meet. Such reactions run where doses overlap, and are only analogues of those on a surface. The reaction was listed by rule, so the same pair may react faster in another way, and its molecules may never have been made. Each is taken as a monomer, though some, such as BH3 and many of Al's, dimerise. Formulas show which atoms are joined, and no multiple bonds.", "method": {"program": "PySCF 2.15.1, in Gaussian basis sets with density fitting. Elements beyond Kr have scalar-relativistic core potentials, and lighter ones no relativity.", "search": "The learned potential OrbMol-v2 searched each molecule's shapes, conformers and spins. It sought the path from random guesses with the bonds half made, and by drawing the free molecules together, and followed each saddle down on both sides. Isomers of one complex are taken to interconvert freely.", "structures": "The lowest few forms of each molecule and the lowest path's saddles were relaxed in ωB97X-D3(BJ), in def2-TZVP with def2-SVP on C and H. So were that path's intermediates, and the reactants' complex and the deepest one where the potential binds them by over 34 kJ/mol, in one whole spin. That functional also gave the harmonic vibrations (by finite differences), the dipoles, the Mayer bond orders and the Hirshfeld charges, whose free atoms are spherical, spin-restricted Hartree–Fock ones.", "energies": "Single points on those structures in def2-TZVPD, with no counterpoise correction. ωB97M-V is the main method, and each molecule has the spin that is lowest in it. Open shells are unrestricted, and so is a singlet saddle, pair's complex or molecule with a partly filled d shell, where ωB97X-D3(BJ) finds that lower. Those states were tested for stability only in that functional, from which the others start. The d⁰ molecules of Cr, Ru and Os were tested too, unless a doubt says otherwise, but are taken as open shells only where all four functionals prefer that by 8 kJ/mol or more, since exact exchange favours it. Other singlet molecules are restricted and untested. r²SCAN has no exact exchange, and usually puts barriers too low. Spin–orbit coupling is left out, but for the levels of free O, OH and halogen atoms, which are from separate first-order PBE0 runs in our DFT code.", "CCSD(T)": "On restricted Hartree–Fock orbitals with a frozen core, in def2-TZVPP, plus MP2's change on going to def2-QZVPP. It isn't extrapolated to a complete basis. Transition metals' outer s and p shells, and the d shells of Ga to Br and In to I, are correlated in these valence bases with no counterpoise correction, which overbinds their saddles and complexes (by up to 26 kJ/mol, or 39%, in a few tests in MP2).", "thermal_terms": "Ideal gases at 1 bar, of rigid rotors with unscaled harmonic vibrations, each in one conformer. The entropy of modes under about 100 cm⁻¹ is damped by Grimme's formula. All the methods share these terms.", "rates": "Transition-state theory from the free reactants over each saddle, with Eckart's tunnelling. That is in series with their meeting, as hard spheres 5 Å across, and with the products' parting, by detailed balance with such a meeting (or for a single product, with its falling apart at kT/h). They're forward rates, in the limit of high pressure, with any complex in a steady state. An error of 10 kJ/mol changes one eightfold at 300 °C. The shared entropies' error can be tenfold too, and isn't in the spread."}, "known_errors": ["Against measurements on small molecules, ωB97M-V missed three of our five marks. Its reaction enthalpies are off by 7 kJ/mol on average (8%) in 27 cases with no transition metal, which passed, and by 20 (24%) in 14 with one, which missed. Its 16 rates of abstraction are off threefold on average, which passed. Its 12 other rates are off twentyfold, and their changes between like cases by 106%, which missed. The worst are its only two of transition metals: Ti(NMe2)4 with NH3 is ten million times too slow, for no known reason, and Fe(CO)4 with H2, which changes spin, 20,000 times too fast. Its 20 activation energies are off by 7 kJ/mol (42%), which missed. In that order CCSD(T), which lacks that Ti case, is off by 6%, 16%, elevenfold, eightfold and 21%. Four more cases have no calculated rate. Nearly all the rates are of silanes and germanes, and none is of Mo, W, Ru, Rh or Ir, nor of an exchange between centres, a silylation, an addition to an oxo or a transfer of O.", "In 47 random cases with a rate, most of them small, a separate search from other random starts gave one over ten times higher in 1 (2%), by 300,000 times, and over ten times lower in 2.", "DFT refines only the potential's lowest saddle for a stage, unless that fails. "], "molecules": {"Mo(CH3)Cl3": {"spin": "triplet", "other_spins_over_it_kJ_mol": {"singlet, as one determinant that mixes spins (⟨S²⟩ is 1.00 in ωB97M-V), so the pure spin's gap can be twice this": {"ωB97M-V": 37.3, "PW6B95-D3(BJ)": 35.1, "PBE0-D3(BJ)": 38.1, "r²SCAN-D4": 45.0}}, "reacting_bonds": ["Mo–Cl 2.23 Å, order 1.08"], "charges_e": ["Mo +0.62"], "dipole_D": 1.55, "symmetry_number": 3}, "Al(CH3)3": {"spin": "singlet", "reacting_bonds": ["Al–C 1.96 Å, order 1.05"], "dipole_D": 0.01, "symmetry_number": 6}, "Mo(CH3)2Cl2": {"spin": "triplet", "other_spins_over_it_kJ_mol": {"singlet, as one determinant that mixes spins (⟨S²⟩ is 1.00 in ωB97M-V), so the pure spin's gap can be twice this": {"ωB97M-V": 38.7, "PW6B95-D3(BJ)": 36.8, "PBE0-D3(BJ)": 39.9, "r²SCAN-D4": 47.3}}, "reacting_bonds": ["Mo–C 2.07 Å, order 1.11"], "charges_e": ["Mo +0.64"], "dipole_D": 2.33, "symmetry_number": 2}, "Al(CH3)2Cl": {"spin": "singlet", "reacting_bonds": ["Al–Cl 2.11 Å, order 1.14"], "charges_e": ["Al +0.58"], "dipole_D": 2.18, "symmetry_number": 2}}, "reaction_enthalpy_at_298_K_kJ_mol": {"ωB97M-V": -44.0, "PW6B95-D3(BJ)": -39.7, "PBE0-D3(BJ)": -41.8, "r²SCAN-D4": -41.5, "CCSD(T)": -42.0, "range": "4.3 kJ/mol, 10% of their mean size", "signs": "agree"}, "of_which_zero_point_kJ_mol": 0.3, "reaction_entropy_at_298_K_J_mol_K": 8.9, "ωB97M-V_reaction_free_energy_at_1_bar_kJ_mol": {"100 °C": -47.7, "200 °C": -49.1, "300 °C": -50.7, "400 °C": -52.4}, "paths": [{"whole_spin": "triplet", "tries": 64, "path": "The lowest found. A lower one may exist.", "stages": [{"no_barrier": "On the potential the free reactants can fall together into the products' complex with no barrier. ωB97X-D3(BJ) single points at 20 places on that approach, from +3 to -89 kJ/mol over those molecules in their lowest spins, show none over 4 kJ/mol, though one between two of them wouldn't show, and that functional and basis tend to bind more than ωB97M-V does."}], "lowest_complexes_found": [{"what": "the products' complex", "enthalpy_over_the_free_reactants_at_298_K_kJ_mol": {"ωB97M-V": -138.8, "PW6B95-D3(BJ)": -135.7, "PBE0-D3(BJ)": -136.4, "r²SCAN-D4": -130.1, "range": "8.7 kJ/mol, 6% of their mean size", "signs": "agree"}, "entropy_at_298_K_J_mol_K": -176.2, "parting": ["Mo–Cl 2.54 Å, order 0.54", "Al–C 4.08 Å, order 0.00"], "forming": ["Mo–C 2.06 Å, order 1.17", "Al–Cl 2.25 Å, order 0.67"], "other_bonds_between_the_two": ["Cl–Al 2.33 Å, order 0.53"], "charge_on_the_first_reactants_atoms_e": 0.03, "spin_on_them": 1.95}, {"what": "the reactants' complex", "enthalpy_over_the_free_reactants_at_298_K_kJ_mol": {"ωB97M-V": -36.0, "PW6B95-D3(BJ)": -36.8, "PBE0-D3(BJ)": -36.8, "r²SCAN-D4": -32.5, "range": "4.3 kJ/mol, 12% of their mean size", "signs": "agree"}, "entropy_at_298_K_J_mol_K": -181.4, "parting": ["Mo–Cl 2.31 Å, order 0.84", "Al–C 2.01 Å, order 0.81"], "forming": ["Mo–C 2.63 Å, order 0.28", "Al–Cl 2.42 Å, order 0.36"], "charge_on_the_first_reactants_atoms_e": 0.16, "spin_on_them": 1.92}]}], "rates": {"no_saddle": "The methods enter only by the reaction's free energy, so their agreement says nothing of the rate's error.", "°C": [100, 200, 300, 400], "log10_rate_constant_cm3_per_molecule_and_s": {"hard spheres": [-9.5, -9.5, -9.4, -9.4]}, "ωB97M-V_log10_chance_per_collision": [0.0, 0.0, 0.0, 0.0], "ωB97M-V_limited_at_300_°C_by": "the reactants' meeting, so this is only a ceiling, and the need to line up can make the real rate far lower"}, "run_times": ["search over shapes, conformers and spins, with the learned potential OrbMol-v2, 4 runs (8 to 13 atoms): 21 to 28 s each on 4 vCPUs (AMD EPYC).", "ωB97X-D3(BJ) relaxations and vibrations, and single points in four functionals, in PySCF (8 atoms): 1,360 s on 16 vCPUs (AMD EPYC).", "ωB97X-D3(BJ) relaxations and vibrations, and single points in four functionals, in PySCF, 2 runs (10 to 13 atoms): 141 to 320 s each on 4 vCPUs (AMD EPYC).", "ωB97X-D3(BJ) relaxations and vibrations, and single points in four functionals, in PySCF (11 atoms): 1,443 s on 8 vCPUs (AMD EPYC).", "search for a reaction's path, with the learned potential OrbMol-v2 (21 atoms): 670 s on 16 vCPUs (AMD EPYC).", "ωB97X-D3(BJ) single points along a path, in PySCF (21 atoms): 1,472 s on 16 vCPUs (AMD EPYC).", "ωB97X-D3(BJ) relaxation of a complex, its vibrations, and single points in four functionals, in PySCF, 2 runs (21 atoms): 2,025 to 3,813 s each on 16 vCPUs (AMD EPYC).", "CCSD(T) in a triple-zeta basis, and MP2 in that and a quadruple-zeta one, in PySCF, 2 runs (8 to 11 atoms): 2,639 to 4,724 s each on 16 vCPUs (AMD EPYC).", "CCSD(T) in a triple-zeta basis, and MP2 in that and a quadruple-zeta one, in PySCF, 2 runs (10 to 13 atoms): 167 to 398 s each on 8 vCPUs (AMD EPYC)."]}